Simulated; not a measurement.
{"formula": "Ba4LaTa10O30", "space_group": "Imm2", "property": "orbital make-up of the electronic states", "method": {"name": "r²SCAN, with Löwdin's projections of the states", "program": "our DFT code", "known_error": "In our tests on 61 crystals, our DFT code and VASP agreed within 0.05 eV on a centre and 1 point on a share nine times in ten, but another choice of orbitals often changes a share by 10 to 60% of itself, and typically moves a centre by 0.1 eV, or by 0.3 for an early metal's d and 0.7 for a metal's p."}, "notes": ["Our DFT code projects the states on free atoms' orbitals, made orthogonal by Löwdin's method, and our own script averages over energy, so counts and shares are approximate.", "A shell's centre is the mean energy of the middle 80% of its filled states, over all its element's atoms, and its marks are the means around their 10% and 90% points. Its count includes its share of the bonds, so a formally empty shell has one too.", "What a shell has below the lowest energy that is counted, as in the 2s bands of N, O and F, is left out, so its count can be short.", "Energies are from the Fermi level, and states are counted down to −12 eV, or −17 for Ba 5p. A shell may have gaps between its marks, so its centre is a mean and needn't be a level. Weight in a distant band can pull a mark far out, and the centre too.", "Densities of states are of both spins, and are converged to about 5%, except beside narrow peaks and in dips. Those at the Fermi level are averaged over about 0.1 eV, so beside a steep edge they take in its tail.", "The rest of the states lies in shells that aren't named, such as most elements' outer s, or in no orbital, as between the atoms. Most metals' empty p shells aren't projected on, so their neighbours' counts and shares take in part of that weight.", "The empty d shell of Ba is projected on for the shares, and not for the counts.", "The d shells of Ba and La are wide enough to take in part of the neighbours' states, so their weight in the filled states and at the Fermi level can be too high.", "The f shell of La is empty in the free atom, so its count is mixed in from other states, and its weight in the filled states and at the Fermi level depends much on the projection.", "These states are calculated without spin–orbit coupling, which would split Ba 5p and Ta 5d."], "caution": "The crystal's structure or ground state is in some doubt; see the notes after the results.", "structure": {"cell": {"a": 7.915, "b": 10.329, "c": 15.175}, "sites": [["Ba", "2a", 0, 0, 0], ["Ba", "2a", 0, 0, 0.4095], ["Ba", "2b", 0, 0.5, 0.4934], ["Ba", "2b", 0, 0.5, 0.8974], ["La", "2a", 0, 0, 0.7065], ["Ta", "4c", 0.2505, 0, 0.1987], ["Ta", "8e", 0.2436, 0.3102, 0.3283], ["Ta", "8e", 0.2446, 0.3132, 0.074], ["O", "2a", 0, 0, 0.187], ["O", "2b", 0, 0.5, 0.711], ["O", "4c", 0.2366, 0, 0.8638], ["O", "4c", 0.2667, 0, 0.5336], ["O", "4d", 0, 0.1568, 0.5736], ["O", "4d", 0, 0.1824, 0.8269], ["O", "4d", 0, 0.3026, 0.0689], ["O", "4d", 0, 0.3275, 0.3367], ["O", "8e", 0.2325, 0.371, 0.6035], ["O", "8e", 0.2373, 0.1279, 0.2957], ["O", "8e", 0.2462, 0.2485, 0.4506], ["O", "8e", 0.2494, 0.1431, 0.7007]], "relaxed_in": "r²SCAN", "starting_structure": "a guess, made by putting other elements into another crystal's structure, and relaxing or resizing it with learned potentials"}, "values": {"filled_shells": {"Ba 5p": {"electrons_per_atom": 5.9, "centre_eV": -14.18, "lower_mark_eV": -14.4, "upper_mark_eV": -13.4}, "La 5d": {"electrons_per_atom": 1.1, "centre_eV": -6.2, "lower_mark_eV": -8.0, "upper_mark_eV": -4.4}, "La 4f": {"electrons_per_atom": 0.2, "centre_eV": -4.92, "lower_mark_eV": -7.0, "upper_mark_eV": -3.3}, "Ta 5d": {"electrons_per_atom": 2.3, "centre_eV": -6.96, "lower_mark_eV": -8.6, "upper_mark_eV": -4.5}, "O 2p": {"electrons_per_atom": 4.9, "centre_eV": -5.65, "lower_mark_eV": -8.0, "upper_mark_eV": -3.9}}, "states_at_the_fermi_level_per_eV_per_atom": 0.1, "mean_states_per_eV_per_atom_in_ranges_from_the_fermi_level": {"−1.5 to 0 eV": 0.015, "−0.3 to 0 eV": 0.068, "0 to 0.3 eV": 0.13, "0 to 1.5 eV": 0.29}, "shares_at_the_fermi_level_percent": {"Ta 5d": 89, "O 2p": 6, "La 5d": 1, "La 4f": 1, "Ba 5d": 1, "the rest": 1}, "states_at_the_fermi_level_per_eV_per_atom_of_its_element": {"Ba 5d": 0.011, "La 5d": 0.063, "La 4f": 0.044, "Ta 5d": 0.4, "O 2p": 0.01}}, "ground_state": {"method": "r²SCAN", "program": "our DFT code", "energy_above_hull_meV_per_atom": 11, "magnetic_order": "none"}, "notes_on_the_results": {"notes": ["Within 1.5 eV of the Fermi level the density of states, per eV and atom and averaged over about 0.1 eV, is highest (0.48) at +1.10 eV. Unaveraged, it is under 0.002, as in a gap or a very light band, from about −3.33 to −0.43 eV.", "The remaining notes are on the crystal's structure and ground state.", "The ground state's Fermi level lies about 0.4 eV above a gap of about 2.9 eV, with 1 electron between them for every 45 atoms. A functional without exact exchange, or a high symmetry, can spread out a carrier that the real crystal traps."]}, "run_times": {"this_property": ["Our DFT code, r²SCAN single point with density of states, 2 runs (45 atoms, 6×6×6 k-mesh, 11×11×11 k-mesh for the density of states): 21 min each on 16 vCPUs (Intel Xeon).", "Of these, the runs added for the analysis of the shells (methods run: r²SCAN) used 5.6 vCPU-hours.", "Of these, the runs added for the analysis of the Fermi level (methods run: r²SCAN) used 5.7 vCPU-hours.", "A calculation may also rest on runs that weren't added for it."]}}